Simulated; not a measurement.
{"material": "amorphous Si₄₄Al₃₄Mg₂₂ oxide", "family": "silicate, aluminate and oxynitride glasses", "design": {"Al": 34, "Mg": 22, "Sr": 0, "La": 0, "Y": 0, "Sc": 0, "Ta": 0, "Ti": 0, "nitrogen": 0}, "nominal_atomic_percent": {"Si": 16.86, "Al": 13.03, "Mg": 8.43, "O": 61.69}, "method": "One small cell of this glass, which a learned potential quenched from the melt. r²SCAN in the DFT code relaxed the atoms without spin, in a cell whose volume the potential had set, and HSE06 was run on the result. A gap lies between a cell's highest filled and lowest empty levels at Γ, so tail and defect states count. The formation energy is from the elements' crystals and O₂ and N₂ molecules, with no correction. The quench is many orders of magnitude faster than any real melt's, and the glass has no hydrogen or pores, so a deposited film may be denser or lighter. This composition may crystallise or unmix when it is really melted.", "check_against_measurements": "None of these values has been checked against measurements.", "atoms_in_the_cell": {"Al": 10, "Mg": 7, "O": 48, "Si": 13}, "shows_crystalline_order": false, "formation_energy_ev_per_atom": -2.977, "r2scan_gap_ev": 4.473, "hse06_gap_ev": 5.591, "relaxation": {"converged": true, "steps": 6, "energy_change_ev": -0.071, "largest_force_left_ev_per_angstrom": 0.027}, "structure_from_the_learned_potential": {"cubic_cell_side_angstrom": 10.033, "positions_angstrom": {"Al": [[8.0, 5.897, 5.337], [9.057, 3.201, 4.685], [0.673, 9.415, 9.195], [5.746, 4.29, 7.04], [8.847, 3.897, 7.59], [5.691, 1.673, 1.205], [7.729, 4.189, 0.49], [9.709, 2.679, 0.769], [5.109, 4.812, 0.785], [6.06, 1.319, 7.323]], "Mg": [[6.788, 7.119, 7.767], [9.728, 5.788, 2.589], [7.576, 9.357, 5.881], [2.657, 7.975, 4.426], [3.523, 1.061, 3.057], [0.546, 1.193, 6.103], [3.183, 6.065, 2.023]], "O": [[10.019, 9.341, 2.83], [4.121, 6.241, 0.126], [1.645, 0.489, 8.158], [4.373, 0.545, 7.622], [9.198, 4.978, 4.423], [7.456, 4.906, 6.751], [3.263, 9.045, 5.851], [5.285, 5.268, 2.44], [1.458, 7.067, 2.595], [7.414, 2.882, 4.192], [1.362, 2.429, 0.671], [8.434, 7.351, 6.342], [7.291, 0.16, 7.816], [6.21, 2.894, 7.92], [2.056, 4.584, 5.628], [4.532, 3.776, 5.927], [3.047, 2.668, 3.961], [6.698, 6.503, 4.386], [5.85, 8.444, 6.615], [4.125, 7.091, 3.566], [9.122, 4.176, 1.573], [1.485, 8.915, 0.596], [2.566, 5.828, 7.922], [6.182, 3.334, 0.78], [5.224, 5.794, 7.855], [6.176, 0.983, 5.598], [3.928, 8.069, 8.291], [7.288, 8.167, 9.533], [8.745, 3.347, 9.296], [6.557, 0.543, 0.256], [7.878, 0.275, 3.918], [0.005, 1.763, 4.135], [3.902, 1.552, 1.11], [6.847, 5.708, 0.181], [6.227, 7.632, 1.985], [9.28, 2.71, 6.391], [9.735, 9.461, 5.978], [3.427, 4.106, 1.003], [1.079, 7.003, 5.937], [0.263, 8.057, 8.19], [0.098, 5.073, 7.452], [5.62, 1.297, 2.955], [2.457, 2.097, 6.409], [9.183, 0.142, 9.587], [8.754, 7.007, 1.505], [8.901, 1.515, 1.79], [3.232, 2.569, 8.866], [2.529, 9.416, 3.031]], "Si": [[3.894, 6.469, 8.575], [2.92, 2.687, 0.452], [1.348, 8.699, 2.167], [1.447, 5.571, 6.766], [6.703, 1.457, 4.146], [7.334, 7.18, 0.877], [2.916, 1.396, 7.824], [5.63, 6.655, 3.2], [7.639, 9.843, 9.379], [4.364, 8.928, 6.962], [9.963, 8.012, 6.641], [9.283, 0.706, 3.108], [3.097, 3.316, 5.391]]}}, "structure_relaxed_by_dft": {"cubic_cell_side_angstrom": 10.033, "positions_angstrom": {"Al": [[8.0, 5.864, 5.341], [9.069, 3.192, 4.676], [0.683, 9.382, 9.2], [5.741, 4.282, 7.042], [8.864, 3.867, 7.594], [5.689, 1.677, 1.22], [7.741, 4.183, 0.512], [9.723, 2.682, 0.785], [5.103, 4.813, 0.8], [6.047, 1.31, 7.329]], "Mg": [[6.794, 7.135, 7.763], [9.75, 5.807, 2.582], [7.57, 9.367, 5.861], [2.651, 8.002, 4.429], [3.506, 1.08, 3.05], [0.551, 1.174, 6.082], [3.22, 6.165, 2.03]], "O": [[9.979, 9.329, 2.8], [4.131, 6.265, 0.124], [1.628, 0.465, 8.135], [4.374, 0.531, 7.623], [9.212, 4.975, 4.424], [7.465, 4.876, 6.765], [3.239, 9.057, 5.868], [5.19, 5.305, 2.452], [1.47, 7.081, 2.619], [7.423, 2.889, 4.18], [1.37, 2.403, 0.695], [8.43, 7.332, 6.347], [7.301, 0.168, 7.819], [6.173, 2.883, 7.932], [2.028, 4.565, 5.62], [4.526, 3.799, 5.923], [3.037, 2.701, 3.942], [6.698, 6.464, 4.39], [5.844, 8.444, 6.597], [4.155, 7.185, 3.589], [9.141, 4.183, 1.586], [1.505, 8.906, 0.603], [2.591, 5.814, 7.894], [6.187, 3.344, 0.808], [5.246, 5.798, 7.872], [6.167, 0.999, 5.601], [3.916, 8.058, 8.274], [7.295, 8.166, 9.53], [8.741, 3.337, 9.307], [6.578, 0.564, 0.267], [7.86, 0.278, 3.926], [0.005, 1.746, 4.123], [3.901, 1.552, 1.107], [6.859, 5.702, 0.219], [6.282, 7.618, 2.002], [9.289, 2.69, 6.382], [9.735, 9.44, 5.97], [3.424, 4.109, 0.954], [1.079, 6.995, 5.936], [0.252, 8.03, 8.192], [0.108, 5.055, 7.471], [5.602, 1.311, 2.973], [2.467, 2.075, 6.385], [9.194, 0.111, 9.593], [8.813, 7.02, 1.454], [8.884, 1.53, 1.791], [3.209, 2.552, 8.849], [2.481, 9.45, 3.052]], "Si": [[3.902, 6.469, 8.572], [2.921, 2.678, 0.433], [1.332, 8.711, 2.172], [1.443, 5.562, 6.766], [6.698, 1.472, 4.149], [7.371, 7.184, 0.876], [2.903, 1.376, 7.802], [5.628, 6.672, 3.207], [7.644, 9.848, 9.38], [4.349, 8.926, 6.962], [9.96, 7.993, 6.643], [9.26, 0.702, 3.101], [3.093, 3.323, 5.381]]}}, "run_times": ["a learned potential's quench at 7 K/ps in LAMMPS, 4 melts to a run, 4 runs (397 to 402 atoms): 4,664 to 4,735 s each on 4 vCPUs (AMD EPYC).", "a learned potential's quench of 6 small cells in LAMMPS (78 atoms): 247 s on 4 vCPUs (AMD EPYC).", "r²SCAN relaxation, 6 runs (76 to 81 atoms): 17 to 38 s each on 16 vCPUs (AMD EPYC).", "r²SCAN single point, 6 runs (76 to 81 atoms): 9 to 11 s each on 16 vCPUs (AMD EPYC).", "HSE06 single point, 6 runs (76 to 81 atoms): 19 to 29 s each on 16 vCPUs (AMD EPYC, Intel Xeon)."]}